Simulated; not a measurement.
{"series": "Solutes and the host's own atoms diffusing along the Σ11 (113)[1-10] symmetric tilt boundary of Rh (fcc)", "what_changes": "the moving element", "about": "These values are gathered from the members' own records, and the series may have further members that aren't given here. A pair of members is compared in the methods that have both. The methods disagree on it if two put it in opposite orders, each by more than any stated margin, and it's otherwise too close to tell if one is within that margin. Signs are counted likewise. A percentage is null where the mean size is within the margin. Agreement between methods doesn't show that they're right.", "quantities": [{"quantity": "activation energy in the easiest direction, in eV", "methods_and_checks": [{"for": ["H", "Li", "Be", "B", "C", "N", "O", "F", "Mg", "Al", "Si", "P", "S", "Cl", "Ar", "Ca", "Sc", "Ti", "V", "Ni", "Cu", "Zn", "Ga", "Ge", "As", "Se", "Br", "Y", "Zr", "Nb", "Mo", "Ru", "Rh's own atoms", "Pd", "Ag", "In", "Sn", "Sb", "Te", "La", "Hf", "Ta", "W", "Re", "Ir", "Pt", "Au", "Pb", "Bi"], "about": "r²SCAN forms and saddles in the DFT code, from a learned potential's search, with the other methods as single points on those structures, scaled to their own lattices. They're at 0 K, with one defect in a small periodic cell. Each activation energy counts from the lowest state in its own cell, so a boundary that binds the mover can have a higher one than the crystal and still carry more. H, B, C, N and O were made to travel only as interstitials. This sort missed its lab check, of activation energies in metals. Differences between guests in one metal were off by 0.41 eV, or 148% of their measured size. Differences between metals' self-diffusion were off by 0.50 eV, or 54% of their measured size. Most guests' measurements are of the triple product, which includes segregation, and were compared with the route's top over the guest in the perfect crystal. The median of three of our higher-energy boundaries stood for a polycrystal. Each was taken in its easiest direction, though a real polycrystal needs the harder ones too."}, {"for": ["Cr", "Mn", "Co"], "about": "r²SCAN forms and saddles in the DFT code, from a learned potential's search, with the other methods as single points on those structures, scaled to their own lattices. They're at 0 K, with one defect in a small periodic cell. Each activation energy counts from the lowest state in its own cell, so a boundary that binds the mover can have a higher one than the crystal and still carry more. H, B, C, N and O were made to travel only as interstitials. This sort missed its lab check, of activation energies in metals. Differences between guests in one metal were off by 0.41 eV, or 148% of their measured size. Differences between metals' self-diffusion were off by 0.50 eV, or 54% of their measured size. Most guests' measurements are of the triple product, which includes segregation, and were compared with the route's top over the guest in the perfect crystal. The median of three of our higher-energy boundaries stood for a polycrystal. Each was taken in its easiest direction, though a real polycrystal needs the harder ones too."}], "members": [{"member": "H", "r²SCAN": 0.26, "PBEsol": 0.41, "RPBE": 0.27}, {"member": "Li", "r²SCAN": 2.36, "PBEsol": 2.64, "RPBE": 2.19}, {"member": "Be", "r²SCAN": 2.43, "PBEsol": 2.63, "RPBE": 2.26}, {"member": "B", "r²SCAN": 1.92, "PBEsol": 2.15, "RPBE": 1.81}, {"member": "C", "r²SCAN": 1.18, "PBEsol": 1.47, "RPBE": 1.11}, {"member": "N", "r²SCAN": 0.93, "PBEsol": 1.02, "RPBE": 0.79}, {"member": "O", "r²SCAN": 0.75, "PBEsol": 0.73, "RPBE": 0.57}, {"member": "F", "r²SCAN": 1.52, "PBEsol": 1.6, "RPBE": 1.51}, {"member": "Mg", "r²SCAN": 2.42, "PBEsol": 2.66, "RPBE": 2.25}, {"member": "Al", "r²SCAN": 2.36, "PBEsol": 2.59, "RPBE": 2.19}, {"member": "Si", "r²SCAN": 2.59, "PBEsol": 2.83, "RPBE": 2.4}, {"member": "P", "r²SCAN": 2.14, "PBEsol": 2.37, "RPBE": 2.01}, {"member": "S", "r²SCAN": 1.8, "PBEsol": 2.05, "RPBE": 1.72}, {"member": "Cl", "r²SCAN": 2.17, "PBEsol": 2.41, "RPBE": 2.01}, {"member": "Ar", "r²SCAN": 2.48, "PBEsol": 2.49, "RPBE": 2.35}, {"member": "Ca", "r²SCAN": 2.59, "PBEsol": 2.75, "RPBE": 2.44}, {"member": "Sc", "r²SCAN": 2.42, "PBEsol": 2.65, "RPBE": 2.24}, {"member": "Ti", "r²SCAN": 2.32, "PBEsol": 2.56, "RPBE": 2.14}, {"member": "V", "r²SCAN": 2.48, "PBEsol": 2.7, "RPBE": 2.29}, {"member": "Cr", "r²SCAN": 2.35, "PBEsol": 2.75, "RPBE": 2.24}, {"member": "Mn", "r²SCAN": 2.29, "PBEsol": 2.63, "RPBE": 2.16}, {"member": "Co", "r²SCAN": 2.44, "PBEsol": 2.78, "RPBE": 2.3}, {"member": "Ni", "r²SCAN": 2.46, "PBEsol": 2.76, "RPBE": 2.29}, {"member": "Cu", "r²SCAN": 2.42, "PBEsol": 2.68, "RPBE": 2.22}, {"member": "Zn", "r²SCAN": 2.33, "PBEsol": 2.59, "RPBE": 2.14}, {"member": "Ga", "r²SCAN": 2.34, "PBEsol": 2.58, "RPBE": 2.15}, {"member": "Ge", "r²SCAN": 2.4, "PBEsol": 2.63, "RPBE": 2.21}, {"member": "As", "r²SCAN": 2.41, "PBEsol": 2.66, "RPBE": 2.23}, {"member": "Se", "r²SCAN": 2.31, "PBEsol": 2.58, "RPBE": 2.13}, {"member": "Br", "r²SCAN": 2.21, "PBEsol": 2.46, "RPBE": 2.05}, {"member": "Y", "r²SCAN": 2.64, "PBEsol": 2.74, "RPBE": 2.43}, {"member": "Zr", "r²SCAN": 2.43, "PBEsol": 2.66, "RPBE": 2.25}, {"member": "Nb", "r²SCAN": 2.31, "PBEsol": 2.55, "RPBE": 2.14}, {"member": "Mo", "r²SCAN": 2.5, "PBEsol": 2.72, "RPBE": 2.34}, {"member": "Ru", "r²SCAN": 2.55, "PBEsol": 2.83, "RPBE": 2.41}, {"member": "Rh's own atoms", "r²SCAN": 2.32, "PBEsol": 2.58, "RPBE": 2.15}, {"member": "Pd", "r²SCAN": 2.42, "PBEsol": 2.66, "RPBE": 2.24}, {"member": "Ag", "r²SCAN": 2.51, "PBEsol": 2.74, "RPBE": 2.32}, {"member": "In", "r²SCAN": 2.45, "PBEsol": 2.68, "RPBE": 2.26}, {"member": "Sn", "r²SCAN": 2.32, "PBEsol": 2.56, "RPBE": 2.14}, {"member": "Sb", "r²SCAN": 2.21, "PBEsol": 2.46, "RPBE": 2.04}, {"member": "Te", "r²SCAN": 2.18, "PBEsol": 2.44, "RPBE": 2.02}, {"member": "La", "r²SCAN": 3.14, "PBEsol": 3.18, "RPBE": 2.91}, {"member": "Hf", "r²SCAN": 2.43, "PBEsol": 2.67, "RPBE": 2.26}, {"member": "Ta", "r²SCAN": 2.32, "PBEsol": 2.56, "RPBE": 2.16}, {"member": "W", "r²SCAN": 2.63, "PBEsol": 2.84, "RPBE": 2.47}, {"member": "Re", "r²SCAN": 2.83, "PBEsol": 3.05, "RPBE": 2.64}, {"member": "Ir", "r²SCAN": 2.58, "PBEsol": 2.82, "RPBE": 2.39}, {"member": "Pt", "r²SCAN": 2.39, "PBEsol": 2.64, "RPBE": 2.21}, {"member": "Au", "r²SCAN": 2.48, "PBEsol": 2.71, "RPBE": 2.29}, {"member": "Pb", "r²SCAN": 2.39, "PBEsol": 2.63, "RPBE": 2.21}, {"member": "Bi", "r²SCAN": 2.3, "PBEsol": 2.53, "RPBE": 2.12}], "agreement": {"margin": 0.05, "PBEsol against r²SCAN": {"on_each_member's_sign": {"agree": 52, "disagree": 0}, "on_each_pair's_order": {"agree": 992, "disagree": 32, "too_close_to_tell": 302}, "mean_difference": 0.224, "mean_absolute_difference_as_percent_of_the_mean_size": 10.0, "mean_absolute_difference_in_changes_between_members_as_percent_of_their_mean_size": 16.7}, "RPBE against r²SCAN": {"on_each_member's_sign": {"agree": 52, "disagree": 0}, "on_each_pair's_order": {"agree": 1058, "disagree": 0, "too_close_to_tell": 268}, "mean_difference": -0.16, "mean_absolute_difference_as_percent_of_the_mean_size": 7.1, "mean_absolute_difference_in_changes_between_members_as_percent_of_their_mean_size": 9.5}}}, {"quantity": "segregation energy of the lowest state, in eV (negative where it's bound)", "methods_and_checks": [{"for": ["H", "Li", "Be", "B", "C", "N", "O", "F", "Mg", "Al", "Si", "P", "S", "Cl", "Ar", "Ca", "Sc", "Ti", "V", "Ni", "Cu", "Zn", "Ga", "Ge", "As", "Se", "Br", "Y", "Zr", "Nb", "Mo", "Ru", "Pd", "Ag", "In", "Sn", "Sb", "Te", "La", "Hf", "Ta", "W", "Re", "Ir", "Pt", "Au", "Pb", "Bi"], "about": "r²SCAN forms and saddles in the DFT code, from a learned potential's search, with the other methods as single points on those structures, scaled to their own lattices. They're at 0 K, with one defect in a small periodic cell. Each activation energy counts from the lowest state in its own cell, so a boundary that binds the mover can have a higher one than the crystal and still carry more. H, B, C, N and O were made to travel only as interstitials. This sort missed its lab check, of activation energies in metals. Differences between guests in one metal were off by 0.41 eV, or 148% of their measured size. Differences between metals' self-diffusion were off by 0.50 eV, or 54% of their measured size. Most guests' measurements are of the triple product, which includes segregation, and were compared with the route's top over the guest in the perfect crystal. The median of three of our higher-energy boundaries stood for a polycrystal. Each was taken in its easiest direction, though a real polycrystal needs the harder ones too."}, {"for": ["Cr", "Mn", "Co"], "about": "r²SCAN forms and saddles in the DFT code, from a learned potential's search, with the other methods as single points on those structures, scaled to their own lattices. They're at 0 K, with one defect in a small periodic cell. Each activation energy counts from the lowest state in its own cell, so a boundary that binds the mover can have a higher one than the crystal and still carry more. H, B, C, N and O were made to travel only as interstitials. This sort missed its lab check, of activation energies in metals. Differences between guests in one metal were off by 0.41 eV, or 148% of their measured size. Differences between metals' self-diffusion were off by 0.50 eV, or 54% of their measured size. Most guests' measurements are of the triple product, which includes segregation, and were compared with the route's top over the guest in the perfect crystal. The median of three of our higher-energy boundaries stood for a polycrystal. Each was taken in its easiest direction, though a real polycrystal needs the harder ones too."}], "members": [{"member": "H", "r²SCAN": -0.17, "PBEsol": -0.18, "RPBE": -0.14}, {"member": "Li", "r²SCAN": -0.13, "PBEsol": -0.16, "RPBE": -0.13}, {"member": "Be", "r²SCAN": -0.21, "PBEsol": -0.19, "RPBE": -0.22}, {"member": "B", "r²SCAN": -0.84, "PBEsol": -0.98, "RPBE": -0.75}, {"member": "C", "r²SCAN": -0.3, "PBEsol": -0.41, "RPBE": -0.22}, {"member": "N", "r²SCAN": -0.52, "PBEsol": -0.48, "RPBE": -0.44}, {"member": "O", "r²SCAN": -0.63, "PBEsol": -0.71, "RPBE": -0.55}, {"member": "F", "r²SCAN": -0.81, "PBEsol": -0.79, "RPBE": -0.73}, {"member": "Mg", "r²SCAN": -0.2, "PBEsol": -0.23, "RPBE": -0.21}, {"member": "Al", "r²SCAN": -0.1, "PBEsol": -0.13, "RPBE": -0.1}, {"member": "Si", "r²SCAN": -0.29, "PBEsol": -0.31, "RPBE": -0.29}, {"member": "P", "r²SCAN": -0.78, "PBEsol": -0.64, "RPBE": -0.85}, {"member": "S", "r²SCAN": -0.64, "PBEsol": -0.68, "RPBE": -0.63}, {"member": "Cl", "r²SCAN": -0.81, "PBEsol": -0.79, "RPBE": -0.73}, {"member": "Ar", "r²SCAN": -1.12, "PBEsol": -0.87, "RPBE": -1.06}, {"member": "Ca", "r²SCAN": -0.66, "PBEsol": -0.61, "RPBE": -0.67}, {"member": "Sc", "r²SCAN": -0.24, "PBEsol": -0.27, "RPBE": -0.24}, {"member": "Ti", "r²SCAN": -0.05, "PBEsol": -0.06, "RPBE": -0.04}, {"member": "V", "r²SCAN": -0.04, "PBEsol": -0.04, "RPBE": -0.03}, {"member": "Cr", "r²SCAN": -0.01, "PBEsol": -0.03, "RPBE": -0.02}, {"member": "Mn", "r²SCAN": -0.08, "PBEsol": -0.05, "RPBE": -0.06}, {"member": "Co", "r²SCAN": -0.09, "PBEsol": -0.09, "RPBE": -0.08}, {"member": "Ni", "r²SCAN": -0.08, "PBEsol": -0.1, "RPBE": -0.08}, {"member": "Cu", "r²SCAN": -0.13, "PBEsol": -0.15, "RPBE": -0.12}, {"member": "Zn", "r²SCAN": -0.13, "PBEsol": -0.15, "RPBE": -0.13}, {"member": "Ga", "r²SCAN": -0.17, "PBEsol": -0.2, "RPBE": -0.17}, {"member": "Ge", "r²SCAN": -0.3, "PBEsol": -0.32, "RPBE": -0.28}, {"member": "As", "r²SCAN": -0.48, "PBEsol": -0.5, "RPBE": -0.45}, {"member": "Se", "r²SCAN": -0.62, "PBEsol": -0.61, "RPBE": -0.55}, {"member": "Br", "r²SCAN": -0.74, "PBEsol": -0.71, "RPBE": -0.66}, {"member": "Y", "r²SCAN": -0.73, "PBEsol": -0.63, "RPBE": -0.66}, {"member": "Zr", "r²SCAN": -0.28, "PBEsol": -0.32, "RPBE": -0.26}, {"member": "Nb", "r²SCAN": -0.05, "PBEsol": -0.06, "RPBE": -0.04}, {"member": "Mo", "r²SCAN": -0.01, "PBEsol": -0.01, "RPBE": -0.01}, {"member": "Ru", "note": "For Ru in place of Rh, with one Rh vacancy, in the perfect crystal: the final single point at its highest point in any direction is magnetic, which lowers it by 0.15 eV in r²SCAN, and it wasn't relaxed in that state.", "r²SCAN": -0.01, "PBEsol": -0.01, "RPBE": 0.0}, {"member": "Pd", "r²SCAN": -0.17, "PBEsol": -0.16, "RPBE": -0.16}, {"member": "Ag", "r²SCAN": -0.36, "PBEsol": -0.35, "RPBE": -0.34}, {"member": "In", "r²SCAN": -0.35, "PBEsol": -0.38, "RPBE": -0.34}, {"member": "Sn", "r²SCAN": -0.29, "PBEsol": -0.32, "RPBE": -0.27}, {"member": "Sb", "r²SCAN": -0.31, "PBEsol": -0.35, "RPBE": -0.3}, {"member": "Te", "r²SCAN": -0.47, "PBEsol": -0.5, "RPBE": -0.45}, {"member": "La", "r²SCAN": -1.76, "PBEsol": -1.56, "RPBE": -1.59}, {"member": "Hf", "r²SCAN": -0.22, "PBEsol": -0.27, "RPBE": -0.22}, {"member": "Ta", "r²SCAN": -0.02, "PBEsol": -0.05, "RPBE": -0.01}, {"member": "W", "r²SCAN": 0.0, "PBEsol": -0.01, "RPBE": 0.0}, {"member": "Re", "note": "For Re in place of Rh, with one Rh vacancy, in the perfect crystal: the final single point at its highest point in any direction is magnetic, which lowers it by 0.09 eV in r²SCAN, and it wasn't relaxed in that state.", "r²SCAN": -0.02, "PBEsol": -0.02, "RPBE": -0.01}, {"member": "Ir", "r²SCAN": -0.01, "PBEsol": -0.01, "RPBE": -0.01}, {"member": "Pt", "r²SCAN": -0.11, "PBEsol": -0.11, "RPBE": -0.09}, {"member": "Au", "r²SCAN": -0.33, "PBEsol": -0.32, "RPBE": -0.3}, {"member": "Pb", "r²SCAN": -0.49, "PBEsol": -0.51, "RPBE": -0.46}, {"member": "Bi", "r²SCAN": -0.51, "PBEsol": -0.54, "RPBE": -0.48}], "agreement": {"margin": 0.05, "PBEsol against r²SCAN": {"on_each_member's_sign": {"agree": 40, "disagree": 0, "too_close_to_tell": 11}, "on_each_pair's_order": {"agree": 1069, "disagree": 4, "too_close_to_tell": 202}, "mean_difference": -0.00118, "mean_absolute_difference_as_percent_of_the_mean_size": 10.9, "mean_absolute_difference_in_changes_between_members_as_percent_of_their_mean_size": 16.3}, "RPBE against r²SCAN": {"on_each_member's_sign": {"agree": 41, "disagree": 0, "too_close_to_tell": 10}, "on_each_pair's_order": {"agree": 1082, "disagree": 1, "too_close_to_tell": 192}, "mean_difference": 0.0243, "mean_absolute_difference_as_percent_of_the_mean_size": 8.2, "mean_absolute_difference_in_changes_between_members_as_percent_of_their_mean_size": 10.7}}}, {"quantity": "activation energy in the easiest direction less the perfect crystal's, in eV", "methods_and_checks": [{"for": ["H", "Li", "Be", "B", "C", "N", "O", "F", "Mg", "Al", "Si", "P", "S", "Cl", "Ar", "Ca", "Sc", "Ti", "V", "Ni", "Cu", "Zn", "Ga", "Ge", "As", "Se", "Br", "Y", "Zr", "Nb", "Mo", "Ru", "Rh's own atoms", "Pd", "Ag", "In", "Sn", "Sb", "Te", "La", "Hf", "Ta", "W", "Re", "Ir", "Pt", "Au", "Pb", "Bi"], "about": "r²SCAN forms and saddles in the DFT code, from a learned potential's search, with the other methods as single points on those structures, scaled to their own lattices. They're at 0 K, with one defect in a small periodic cell. Each activation energy counts from the lowest state in its own cell, so a boundary that binds the mover can have a higher one than the crystal and still carry more. H, B, C, N and O were made to travel only as interstitials. This sort missed its lab check, of activation energies in metals. Differences between guests in one metal were off by 0.41 eV, or 148% of their measured size. Differences between metals' self-diffusion were off by 0.50 eV, or 54% of their measured size. Most guests' measurements are of the triple product, which includes segregation, and were compared with the route's top over the guest in the perfect crystal. The median of three of our higher-energy boundaries stood for a polycrystal. Each was taken in its easiest direction, though a real polycrystal needs the harder ones too."}, {"for": ["Cr", "Mn", "Co"], "about": "r²SCAN forms and saddles in the DFT code, from a learned potential's search, with the other methods as single points on those structures, scaled to their own lattices. They're at 0 K, with one defect in a small periodic cell. Each activation energy counts from the lowest state in its own cell, so a boundary that binds the mover can have a higher one than the crystal and still carry more. H, B, C, N and O were made to travel only as interstitials. This sort missed its lab check, of activation energies in metals. Differences between guests in one metal were off by 0.41 eV, or 148% of their measured size. Differences between metals' self-diffusion were off by 0.50 eV, or 54% of their measured size. Most guests' measurements are of the triple product, which includes segregation, and were compared with the route's top over the guest in the perfect crystal. The median of three of our higher-energy boundaries stood for a polycrystal. Each was taken in its easiest direction, though a real polycrystal needs the harder ones too."}], "members": [{"member": "H", "r²SCAN": -0.12, "PBEsol": -0.08, "RPBE": -0.1}, {"member": "Li", "r²SCAN": -1.1, "PBEsol": -1.14, "RPBE": -1.04}, {"member": "Be", "r²SCAN": -0.58, "PBEsol": -0.73, "RPBE": -0.52}, {"member": "B", "r²SCAN": -0.24, "PBEsol": -0.15, "RPBE": -0.24}, {"member": "C", "r²SCAN": -0.44, "PBEsol": -0.35, "RPBE": -0.43}, {"member": "N", "r²SCAN": -0.3, "PBEsol": -0.37, "RPBE": -0.34}, {"member": "O", "r²SCAN": -0.77, "PBEsol": -0.75, "RPBE": -0.77}, {"member": "F", "r²SCAN": -0.94, "PBEsol": -0.87, "RPBE": -0.81}, {"member": "Mg", "r²SCAN": -1.18, "PBEsol": -1.26, "RPBE": -1.07}, {"member": "Al", "r²SCAN": -1.11, "PBEsol": -1.22, "RPBE": -1.02}, {"member": "Si", "r²SCAN": -0.27, "PBEsol": -0.41, "RPBE": -0.21}, {"member": "P", "r²SCAN": 0.07, "PBEsol": -0.14, "RPBE": 0.11}, {"member": "S", "r²SCAN": -0.37, "PBEsol": -0.45, "RPBE": -0.35}, {"member": "Cl", "r²SCAN": -0.56, "PBEsol": -0.77, "RPBE": -0.58}, {"member": "Ar", "r²SCAN": -0.24, "PBEsol": -0.62, "RPBE": -0.2}, {"member": "Ca", "r²SCAN": -0.57, "PBEsol": -0.76, "RPBE": -0.47}, {"member": "Sc", "r²SCAN": -1.09, "PBEsol": -1.2, "RPBE": -1.0}, {"member": "Ti", "r²SCAN": -1.41, "PBEsol": -1.51, "RPBE": -1.32}, {"member": "V", "r²SCAN": -1.05, "PBEsol": -1.21, "RPBE": -1.0}, {"member": "Cr", "r²SCAN": -1.28, "PBEsol": -1.08, "RPBE": -1.05}, {"member": "Mn", "r²SCAN": -1.32, "PBEsol": -1.27, "RPBE": -1.17}, {"member": "Co", "r²SCAN": -1.01, "PBEsol": -1.01, "RPBE": -0.91}, {"member": "Ni", "r²SCAN": -0.97, "PBEsol": -1.01, "RPBE": -0.9}, {"member": "Cu", "r²SCAN": -1.02, "PBEsol": -1.1, "RPBE": -0.99}, {"member": "Zn", "r²SCAN": -1.15, "PBEsol": -1.22, "RPBE": -1.1}, {"member": "Ga", "r²SCAN": -1.03, "PBEsol": -1.13, "RPBE": -0.98}, {"member": "Ge", "r²SCAN": -0.68, "PBEsol": -0.81, "RPBE": -0.65}, {"member": "As", "r²SCAN": -0.32, "PBEsol": -0.46, "RPBE": -0.32}, {"member": "Se", "r²SCAN": -0.31, "PBEsol": -0.45, "RPBE": -0.35}, {"member": "Br", "r²SCAN": -0.68, "PBEsol": -0.86, "RPBE": -0.67}, {"member": "Y", "r²SCAN": -0.49, "PBEsol": -0.73, "RPBE": -0.47}, {"member": "Zr", "r²SCAN": -1.04, "PBEsol": -1.14, "RPBE": -0.98}, {"member": "Nb", "r²SCAN": -1.36, "PBEsol": -1.48, "RPBE": -1.29}, {"member": "Mo", "r²SCAN": -1.44, "PBEsol": -1.51, "RPBE": -1.34}, {"member": "Ru", "note": "For Ru in place of Rh, with one Rh vacancy, in the perfect crystal: the final single point at its highest point in any direction is magnetic, which lowers it by 0.15 eV in r²SCAN, and it wasn't relaxed in that state.", "r²SCAN": -1.36, "PBEsol": -1.6, "RPBE": -1.35}, {"member": "Rh's own atoms", "r²SCAN": -1.38, "PBEsol": -1.49, "RPBE": -1.29}, {"member": "Pd", "r²SCAN": -1.15, "PBEsol": -1.28, "RPBE": -1.07}, {"member": "Ag", "r²SCAN": -0.95, "PBEsol": -1.09, "RPBE": -0.88}, {"member": "In", "r²SCAN": -0.98, "PBEsol": -1.08, "RPBE": -0.9}, {"member": "Sn", "r²SCAN": -1.1, "PBEsol": -1.19, "RPBE": -1.03}, {"member": "Sb", "r²SCAN": -1.15, "PBEsol": -1.24, "RPBE": -1.07}, {"member": "Te", "r²SCAN": -0.96, "PBEsol": -1.07, "RPBE": -0.89}, {"member": "La", "r²SCAN": 0.44, "PBEsol": 0.12, "RPBE": 0.38}, {"member": "Hf", "r²SCAN": -1.11, "PBEsol": -1.19, "RPBE": -1.02}, {"member": "Ta", "r²SCAN": -1.4, "PBEsol": -1.49, "RPBE": -1.29}, {"member": "W", "r²SCAN": -1.54, "PBEsol": -1.6, "RPBE": -1.44}, {"member": "Re", "note": "For Re in place of Rh, with one Rh vacancy, in the perfect crystal: the final single point at its highest point in any direction is magnetic, which lowers it by 0.09 eV in r²SCAN, and it wasn't relaxed in that state.", "r²SCAN": -1.61, "PBEsol": -1.78, "RPBE": -1.56}, {"member": "Ir", "r²SCAN": -1.49, "PBEsol": -1.62, "RPBE": -1.39}, {"member": "Pt", "r²SCAN": -1.21, "PBEsol": -1.34, "RPBE": -1.15}, {"member": "Au", "r²SCAN": -0.96, "PBEsol": -1.1, "RPBE": -0.91}, {"member": "Pb", "r²SCAN": -0.85, "PBEsol": -0.95, "RPBE": -0.79}, {"member": "Bi", "r²SCAN": -0.88, "PBEsol": -0.98, "RPBE": -0.81}], "agreement": {"margin": 0.05, "PBEsol against r²SCAN": {"on_each_member's_sign": {"agree": 51, "disagree": 1}, "on_each_pair's_order": {"agree": 1146, "disagree": 29, "too_close_to_tell": 151}, "mean_difference": -0.1, "mean_absolute_difference_as_percent_of_the_mean_size": 13.5, "mean_absolute_difference_in_changes_between_members_as_percent_of_their_mean_size": 20.6}, "RPBE against r²SCAN": {"on_each_member's_sign": {"agree": 52, "disagree": 0}, "on_each_pair's_order": {"agree": 1182, "disagree": 1, "too_close_to_tell": 143}, "mean_difference": 0.0581, "mean_absolute_difference_as_percent_of_the_mean_size": 7.1, "mean_absolute_difference_in_changes_between_members_as_percent_of_their_mean_size": 10.7}}}, {"quantity": "activation energy of that mover's dilute flux in the easiest direction less the perfect crystal's, in eV (with the segregation energy counted)", "methods_and_checks": [{"for": ["H", "Li", "Be", "B", "C", "N", "O", "F", "Mg", "Al", "Si", "P", "S", "Cl", "Ar", "Ca", "Sc", "Ti", "V", "Ni", "Cu", "Zn", "Ga", "Ge", "As", "Se", "Br", "Y", "Zr", "Nb", "Mo", "Ru", "Pd", "Ag", "In", "Sn", "Sb", "Te", "La", "Hf", "Ta", "W", "Re", "Ir", "Pt", "Au", "Pb", "Bi"], "about": "r²SCAN forms and saddles in the DFT code, from a learned potential's search, with the other methods as single points on those structures, scaled to their own lattices. They're at 0 K, with one defect in a small periodic cell. Each activation energy counts from the lowest state in its own cell, so a boundary that binds the mover can have a higher one than the crystal and still carry more. H, B, C, N and O were made to travel only as interstitials. This sort missed its lab check, of activation energies in metals. Differences between guests in one metal were off by 0.41 eV, or 148% of their measured size. Differences between metals' self-diffusion were off by 0.50 eV, or 54% of their measured size. Most guests' measurements are of the triple product, which includes segregation, and were compared with the route's top over the guest in the perfect crystal. The median of three of our higher-energy boundaries stood for a polycrystal. Each was taken in its easiest direction, though a real polycrystal needs the harder ones too."}, {"for": ["Cr", "Mn", "Co"], "about": "r²SCAN forms and saddles in the DFT code, from a learned potential's search, with the other methods as single points on those structures, scaled to their own lattices. They're at 0 K, with one defect in a small periodic cell. Each activation energy counts from the lowest state in its own cell, so a boundary that binds the mover can have a higher one than the crystal and still carry more. H, B, C, N and O were made to travel only as interstitials. This sort missed its lab check, of activation energies in metals. Differences between guests in one metal were off by 0.41 eV, or 148% of their measured size. Differences between metals' self-diffusion were off by 0.50 eV, or 54% of their measured size. Most guests' measurements are of the triple product, which includes segregation, and were compared with the route's top over the guest in the perfect crystal. The median of three of our higher-energy boundaries stood for a polycrystal. Each was taken in its easiest direction, though a real polycrystal needs the harder ones too."}], "members": [{"member": "H", "r²SCAN": -0.29, "PBEsol": -0.26, "RPBE": -0.24}, {"member": "Li", "r²SCAN": -1.24, "PBEsol": -1.3, "RPBE": -1.17}, {"member": "Be", "r²SCAN": -0.79, "PBEsol": -0.91, "RPBE": -0.74}, {"member": "B", "r²SCAN": -1.08, "PBEsol": -1.14, "RPBE": -0.99}, {"member": "C", "r²SCAN": -0.74, "PBEsol": -0.76, "RPBE": -0.66}, {"member": "N", "r²SCAN": -0.83, "PBEsol": -0.85, "RPBE": -0.78}, {"member": "O", "r²SCAN": -1.41, "PBEsol": -1.46, "RPBE": -1.32}, {"member": "F", "r²SCAN": -1.75, "PBEsol": -1.66, "RPBE": -1.54}, {"member": "Mg", "r²SCAN": -1.38, "PBEsol": -1.49, "RPBE": -1.27}, {"member": "Al", "r²SCAN": -1.2, "PBEsol": -1.35, "RPBE": -1.12}, {"member": "Si", "r²SCAN": -0.56, "PBEsol": -0.72, "RPBE": -0.5}, {"member": "P", "r²SCAN": -0.72, "PBEsol": -0.78, "RPBE": -0.74}, {"member": "S", "r²SCAN": -1.0, "PBEsol": -1.13, "RPBE": -0.99}, {"member": "Cl", "r²SCAN": -1.37, "PBEsol": -1.55, "RPBE": -1.31}, {"member": "Ar", "r²SCAN": -1.36, "PBEsol": -1.48, "RPBE": -1.26}, {"member": "Ca", "r²SCAN": -1.23, "PBEsol": -1.37, "RPBE": -1.14}, {"member": "Sc", "r²SCAN": -1.33, "PBEsol": -1.47, "RPBE": -1.24}, {"member": "Ti", "r²SCAN": -1.45, "PBEsol": -1.57, "RPBE": -1.36}, {"member": "V", "r²SCAN": -1.09, "PBEsol": -1.25, "RPBE": -1.03}, {"member": "Cr", "r²SCAN": -1.29, "PBEsol": -1.11, "RPBE": -1.07}, {"member": "Mn", "r²SCAN": -1.4, "PBEsol": -1.32, "RPBE": -1.23}, {"member": "Co", "r²SCAN": -1.09, "PBEsol": -1.1, "RPBE": -0.98}, {"member": "Ni", "r²SCAN": -1.06, "PBEsol": -1.11, "RPBE": -0.98}, {"member": "Cu", "r²SCAN": -1.15, "PBEsol": -1.25, "RPBE": -1.11}, {"member": "Zn", "r²SCAN": -1.28, "PBEsol": -1.37, "RPBE": -1.22}, {"member": "Ga", "r²SCAN": -1.2, "PBEsol": -1.33, "RPBE": -1.14}, {"member": "Ge", "r²SCAN": -0.98, "PBEsol": -1.13, "RPBE": -0.93}, {"member": "As", "r²SCAN": -0.81, "PBEsol": -0.96, "RPBE": -0.77}, {"member": "Se", "r²SCAN": -0.93, "PBEsol": -1.06, "RPBE": -0.9}, {"member": "Br", "r²SCAN": -1.42, "PBEsol": -1.58, "RPBE": -1.33}, {"member": "Y", "r²SCAN": -1.22, "PBEsol": -1.36, "RPBE": -1.14}, {"member": "Zr", "r²SCAN": -1.32, "PBEsol": -1.45, "RPBE": -1.24}, {"member": "Nb", "r²SCAN": -1.41, "PBEsol": -1.54, "RPBE": -1.32}, {"member": "Mo", "r²SCAN": -1.45, "PBEsol": -1.52, "RPBE": -1.35}, {"member": "Ru", "note": "For Ru in place of Rh, with one Rh vacancy, in the perfect crystal: the final single point at its highest point in any direction is magnetic, which lowers it by 0.15 eV in r²SCAN, and it wasn't relaxed in that state.", "r²SCAN": -1.37, "PBEsol": -1.61, "RPBE": -1.36}, {"member": "Pd", "r²SCAN": -1.31, "PBEsol": -1.44, "RPBE": -1.23}, {"member": "Ag", "r²SCAN": -1.31, "PBEsol": -1.43, "RPBE": -1.22}, {"member": "In", "r²SCAN": -1.33, "PBEsol": -1.46, "RPBE": -1.24}, {"member": "Sn", "r²SCAN": -1.39, "PBEsol": -1.51, "RPBE": -1.3}, {"member": "Sb", "r²SCAN": -1.46, "PBEsol": -1.59, "RPBE": -1.37}, {"member": "Te", "r²SCAN": -1.43, "PBEsol": -1.57, "RPBE": -1.33}, {"member": "La", "r²SCAN": -1.31, "PBEsol": -1.44, "RPBE": -1.21}, {"member": "Hf", "r²SCAN": -1.33, "PBEsol": -1.46, "RPBE": -1.25}, {"member": "Ta", "r²SCAN": -1.41, "PBEsol": -1.54, "RPBE": -1.31}, {"member": "W", "r²SCAN": -1.54, "PBEsol": -1.61, "RPBE": -1.44}, {"member": "Re", "note": "For Re in place of Rh, with one Rh vacancy, in the perfect crystal: the final single point at its highest point in any direction is magnetic, which lowers it by 0.09 eV in r²SCAN, and it wasn't relaxed in that state.", "r²SCAN": -1.62, "PBEsol": -1.8, "RPBE": -1.57}, {"member": "Ir", "r²SCAN": -1.5, "PBEsol": -1.63, "RPBE": -1.4}, {"member": "Pt", "r²SCAN": -1.32, "PBEsol": -1.45, "RPBE": -1.24}, {"member": "Au", "r²SCAN": -1.29, "PBEsol": -1.42, "RPBE": -1.21}, {"member": "Pb", "r²SCAN": -1.34, "PBEsol": -1.46, "RPBE": -1.25}, {"member": "Bi", "r²SCAN": -1.39, "PBEsol": -1.52, "RPBE": -1.3}], "agreement": {"margin": 0.05, "PBEsol against r²SCAN": {"on_each_member's_sign": {"agree": 51, "disagree": 0}, "on_each_pair's_order": {"agree": 981, "disagree": 18, "too_close_to_tell": 276}, "mean_difference": -0.101, "mean_absolute_difference_as_percent_of_the_mean_size": 9.5, "mean_absolute_difference_in_changes_between_members_as_percent_of_their_mean_size": 24.5}, "RPBE against r²SCAN": {"on_each_member's_sign": {"agree": 51, "disagree": 0}, "on_each_pair's_order": {"agree": 1017, "disagree": 3, "too_close_to_tell": 255}, "mean_difference": 0.0812, "mean_absolute_difference_as_percent_of_the_mean_size": 6.7, "mean_absolute_difference_in_changes_between_members_as_percent_of_their_mean_size": 13.8}}}]}